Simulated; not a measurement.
{"formula": "Zn2(TeO3)F2", "space_group": "Pnma", "property": "elastic stiffness", "method": {"name": "r²SCAN, from the stresses under strains of about 1% with the atoms relaxed, at 0 K", "program": "dft", "known_error": "In our tests of r²SCAN on semiconductors and insulators without moments, the bulk modulus was typically 6% from the measured one (167 crystals), and the shear modulus 4%, mostly too high (57)."}, "notes": ["The constants are the independent ones, in Voigt's notation, with x along a and y in the plane of a and b.", "The first three moduli are a polycrystal's, as Hill's means of Reuss's and Voigt's bounds, and they give the sound speeds and the Debye temperature. The hydrostatic bulk modulus is a single crystal's, in the limit of zero pressure. The minimum conductivity is Cahill's estimate of what vibrations alone would carry in the same solid fully disordered, at high temperature, and isn't the crystal's.", "An elastically stable crystal can still have unstable vibrations.", "The values leave out spin–orbit coupling.", "The remaining notes are on the crystal's structure and ground state.", "The gap in r²SCAN is typically 20 to 30% too narrow, by our tests."], "values": {"bulk_modulus_GPa": 82.5, "shear_modulus_GPa": 41.2, "young_modulus_GPa": 106, "poisson_ratio": 0.29, "elastically_stable": true, "elastic_constants_GPa": {"C11": 123, "C12": 59.0, "C13": 51.3, "C22": 167, "C23": 62.5, "C33": 118, "C44": 39.7, "C55": 39.8, "C66": 50.0}, "density_g_per_cm3": 5.76, "hydrostatic_bulk_modulus_GPa": 81.2, "bulk_modulus_bounds_GPa": [81.2, 83.8], "shear_modulus_bounds_GPa": [40.7, 41.6], "universal_anisotropy_index": 0.14, "bulk_over_shear_modulus": 2.0, "young_moduli_along_x_y_z_GPa": [93.5, 124, 86.3], "linear_compressibilities_along_x_y_z_per_TPa": [4.85, 2.36, 5.12], "longitudinal_sound_speed_km_per_s": 4.88, "transverse_sound_speed_km_per_s": 2.67, "mean_sound_speed_km_per_s": 2.98, "debye_temperature_K": 383, "minimum_lattice_thermal_conductivity_W_per_m_K": 1.1}, "structure": {"cell": {"a": 7.452, "b": 10.166, "c": 5.246}, "sites": [["Zn", "8d", 0.0835, 0.0694, 0.2415], ["Te", "4c", 0.3003, 0.25, 0.6851], ["O", "4c", 0.1489, 0.25, 0.3896], ["O", "8d", 0.0413, 0.6166, 0.086], ["F", "8d", 0.162, 0.5421, 0.5701]], "relaxed_in": "r²SCAN", "starting_structure": "a guess, made by putting other elements into another crystal's structure, and relaxing or resizing it with learned potentials"}, "ground_state": {"method": "r²SCAN", "program": "dft", "energy_above_hull_meV_per_atom": 0, "magnetic_order": "none"}, "run_times": {"this_property": ["r²SCAN relaxation in a fixed cell for the elastic constants, 7 runs (32 atoms, 48 k-points): from 11 s (2 steps) to 51 s (6 steps) on 16 vCPUs, summing to 3.0 min."]}}